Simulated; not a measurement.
{"reaction": "Al(CH3O)2Cl + CH3OH → Al(CH3O)3 + HCl", "what": "Protolysis in the gas: the CH3O of CH3OH takes the place of Cl on Al, and that leaves with its H.", "about": "One reaction of two uncharged molecules in the gas. The first is a precursor for atomic layer or chemical vapour deposition, a fragment of one or the product of its earlier exchanges, and the other a co-reactant, etchant, by-product or radical that it may meet. Such reactions run where doses overlap, and are only analogues of those on a surface. The reaction was listed by rule, so the same pair may react faster in another way, and its molecules may never have been made. Each is taken as a monomer, though some, such as BH3 and many of Al's, dimerise. Formulas show which atoms are joined, and no multiple bonds.", "method": {"program": "PySCF 2.15.1, in Gaussian basis sets with density fitting. Elements beyond Kr have scalar-relativistic core potentials, and lighter ones no relativity.", "search": "The learned potential OrbMol-v2 searched each molecule's shapes, conformers and spins. It sought the path from random guesses with the bonds half made, and by drawing the free molecules together, and followed each saddle down on both sides. Isomers of one complex are taken to interconvert freely.", "structures": "The lowest few forms of each molecule and the lowest path's saddles were relaxed in ωB97X-D3(BJ), in def2-TZVP with def2-SVP on C and H. So were that path's intermediates, and the reactants' complex and the deepest one where the potential binds them by over 34 kJ/mol, in one whole spin. That functional also gave the harmonic vibrations (by finite differences), the dipoles, the Mayer bond orders and the Hirshfeld charges, whose free atoms are spherical, spin-restricted Hartree–Fock ones.", "energies": "Single points on those structures in def2-TZVPD, with no counterpoise correction. ωB97M-V is the main method, and each molecule has the spin that is lowest in it. Open shells are unrestricted, and so is a singlet saddle, pair's complex or molecule with a partly filled d shell, where ωB97X-D3(BJ) finds that lower. Those states were tested for stability only in that functional, from which the others start. The d⁰ molecules of Cr, Ru and Os were tested too, unless a doubt says otherwise, but are taken as open shells only where all four functionals prefer that by 8 kJ/mol or more, since exact exchange favours it. Other singlet molecules are restricted and untested. r²SCAN has no exact exchange, and usually puts barriers too low. Spin–orbit coupling is left out, but for the levels of free O, OH and halogen atoms, which are from separate first-order PBE0 runs in our DFT code.", "CCSD(T)": "On restricted Hartree–Fock orbitals with a frozen core, in def2-TZVPP, plus MP2's change on going to def2-QZVPP. It isn't extrapolated to a complete basis. Transition metals' outer s and p shells, and the d shells of Ga to Br and In to I, are correlated in these valence bases with no counterpoise correction, which overbinds their saddles and complexes (by up to 26 kJ/mol, or 39%, in a few tests in MP2).", "thermal_terms": "Ideal gases at 1 bar, of rigid rotors with unscaled harmonic vibrations, each in one conformer. The entropy of modes under about 100 cm⁻¹ is damped by Grimme's formula. All the methods share these terms.", "rates": "Transition-state theory from the free reactants over each saddle, with Eckart's tunnelling. That is in series with their meeting, as hard spheres 5 Å across, and with the products' parting, by detailed balance with such a meeting (or for a single product, with its falling apart at kT/h). They're forward rates, in the limit of high pressure, with any complex in a steady state. An error of 10 kJ/mol changes one eightfold at 300 °C. The shared entropies' error can be tenfold too, and isn't in the spread."}, "known_errors": ["Against measurements on small molecules, ωB97M-V missed three of our five marks. Its reaction enthalpies are off by 7 kJ/mol on average (8%) in 27 cases with no transition metal, which passed, and by 20 (24%) in 14 with one, which missed. Its 16 rates of abstraction are off threefold on average, which passed. Its 12 other rates are off twentyfold, and their changes between like cases by 106%, which missed. The worst are its only two of transition metals: Ti(NMe2)4 with NH3 is ten million times too slow, for no known reason, and Fe(CO)4 with H2, which changes spin, 20,000 times too fast. Its 20 activation energies are off by 7 kJ/mol (42%), which missed. In that order CCSD(T), which lacks that Ti case, is off by 6%, 16%, elevenfold, eightfold and 21%. Four more cases have no calculated rate. Nearly all the rates are of silanes and germanes, and none is of Mo, W, Ru, Rh or Ir, nor of an exchange between centres, a silylation, an addition to an oxo or a transfer of O.", "In 47 random cases with a rate, most of them small, a separate search from other random starts gave one over ten times higher in 1 (2%), by 300,000 times, and over ten times lower in 2.", "DFT refines only the potential's lowest saddle for a stage, unless that fails. "], "molecules": {"Al(CH3O)2Cl": {"spin": "singlet", "reacting_bonds": ["Al–Cl 2.09 Å, order 1.17"], "charges_e": ["Al +0.67"], "dipole_D": 0.19, "symmetry_number": 2}, "CH3OH": {"spin": "singlet", "reacting_bonds": ["H–O 0.96 Å, order 0.98"], "dipole_D": 1.78, "symmetry_number": 1}, "Al(CH3O)3": {"spin": "singlet", "reacting_bonds": ["Al–O 1.68 Å, order 1.18"], "charges_e": ["Al +0.71"], "dipole_D": 0.01, "symmetry_number": 3}, "HCl": {"spin": "singlet", "reacting_bonds": ["H–Cl 1.28 Å, order 0.99"], "dipole_D": 1.26, "symmetry_number": 1}}, "reaction_enthalpy_at_298_K_kJ_mol": {"ωB97M-V": 25.1, "PW6B95-D3(BJ)": 26.7, "PBE0-D3(BJ)": 30.0, "r²SCAN-D4": 26.1, "CCSD(T)": 23.8, "range": "6.2 kJ/mol, 24% of their mean size", "signs": "agree"}, "of_which_zero_point_kJ_mol": -10.7, "reaction_entropy_at_298_K_J_mol_K": -18.0, "ωB97M-V_reaction_free_energy_at_1_bar_kJ_mol": {"100 °C": 32.4, "200 °C": 35.0, "300 °C": 37.6, "400 °C": 40.1}, "paths": [{"whole_spin": "singlet", "tries": 76, "path": "The lowest found. A lower one may exist.", "stages": [{"no_barrier": "On the potential the free products can fall together into the reactants' complex with no barrier. ωB97X-D3(BJ) single points at 22 places on that approach, from +2 to -157 kJ/mol over those molecules in their lowest spins, show none over 4 kJ/mol, though one between two of them wouldn't show, and that functional and basis tend to bind more than ωB97M-V does."}], "lowest_complexes_found": [{"what": "the reactants' complex", "enthalpy_over_the_free_reactants_at_298_K_kJ_mol": {"ωB97M-V": -111.0, "PW6B95-D3(BJ)": -107.5, "PBE0-D3(BJ)": -108.1, "r²SCAN-D4": -111.8, "range": "4.3 kJ/mol, 4% of their mean size", "signs": "agree"}, "entropy_at_298_K_J_mol_K": -151.3, "parting": ["Al–Cl 2.14 Å, order 1.07", "H–O 0.97 Å, order 0.93"], "forming": ["Al–O 1.91 Å, order 0.56", "H–Cl 3.51 Å, order 0.00"], "charge_on_the_first_reactants_atoms_e": -0.33}]}], "rates": {"no_saddle": "The methods enter only by the reaction's free energy, so their agreement says nothing of the rate's error.", "°C": [100, 200, 300, 400], "log10_rate_constant_cm3_per_molecule_and_s": {"ωB97M-V": [-13.9, -13.2, -12.7, -12.4], "PW6B95-D3(BJ)": [-14.1, -13.4, -12.9, -12.5], "PBE0-D3(BJ)": [-14.6, -13.7, -13.2, -12.7], "r²SCAN-D4": [-14.1, -13.3, -12.8, -12.4], "CCSD(T)": [-13.7, -13.0, -12.6, -12.3], "range": [0.9, 0.7, 0.6, 0.4]}, "ωB97M-V_log10_chance_per_collision": [-4.6, -3.9, -3.4, -3.1], "ωB97M-V_limited_at_300_°C_by": "the products' parting, so this is only a ceiling, and the need to line up can make the real rate far lower"}, "run_times": ["search over shapes, conformers and spins, with the learned potential OrbMol-v2, 4 runs (2 to 16 atoms): 10 to 53 s each on 4 vCPUs (AMD EPYC).", "ωB97X-D3(BJ) relaxations and vibrations, and single points in four functionals, in PySCF, 2 runs (12 to 16 atoms): 267 to 469 s each on 8 vCPUs (AMD EPYC).", "ωB97X-D3(BJ) relaxations and vibrations, and single points in four functionals, in PySCF, 2 runs (2 to 6 atoms): 8 to 31 s each on 4 vCPUs (AMD EPYC).", "search for a reaction's path, with the learned potential OrbMol-v2 (18 atoms): 511 s on 16 vCPUs (AMD EPYC).", "ωB97X-D3(BJ) single points along a path, in PySCF (18 atoms): 299 s on 8 vCPUs (AMD EPYC).", "ωB97X-D3(BJ) relaxation of a complex, its vibrations, and single points in four functionals, in PySCF (18 atoms): 1,061 s on 8 vCPUs (AMD EPYC).", "CCSD(T) in a triple-zeta basis, and MP2 in that and a quadruple-zeta one, in PySCF, 2 runs (12 to 16 atoms): 403 to 1,384 s each on 16 vCPUs (AMD EPYC).", "CCSD(T) in a triple-zeta basis, and MP2 in that and a quadruple-zeta one, in PySCF, 2 runs (2 to 6 atoms): 4 to 21 s each on 4 vCPUs (AMD EPYC)."]}